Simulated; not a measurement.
{"material": "C2/c CaGa₄O₇(110) on Fd-3m C(100)", "family": "junctions of semiconductors and insulators", "design": {"substrate": "C", "film": "CaGa4O7", "fit": 1}, "method": "One abrupt interface between two stoichiometric slabs in vacuum, at 0 K, with the film strained to the substrate. Indices are on the axes of each space group's standard setting. Each crystal was relaxed beforehand in r²SCAN+rVV10 in VASP. The learned potential PET-MAD ranked its faces and endings, and with D3 chose the arrangement, and but for magnetic metals and some other magnets set the film's thinning and inner displacements and each slab's far face, which DFT holds as they are. r²SCAN+rVV10 in our DFT code (PAW, 480 eV, dipole correction) relaxed up to 6 Å on each side of the interface, and the same atoms of each slab alone, for up to three pairs of endings. The values are those of the pair with the highest work of separation less the cost of its two cuts, which is the potential's less what the bare slabs gain in DFT. A further search with PET-MAD and D3 then tried the film's other turns and mirror images, with the endings that had ranked first. The best placing of each was relaxed in the same way. They're ranked against single points of the first search's leading pair on that build. Another orientation is ranked by its joined cell's energy, as far as that holds with and without the change in the bare film's. A lead of under 0.05 J/m² counts as a tie, or under 0.2 where a cell has rearranged. Band edges are those of the unstrained bulk crystals in HSE06, plus any spin–orbit shift, lined up by the atoms' potentials in each slab's middle, and followed to the interface along any field there. The spin–orbit shifts of CaGa₄O₇ are from r²SCAN in VASP.", "check_against_measurements": {"summary": "The valence offsets were compared with published measurements on 103 pairs, whatever face was measured, and the conduction offsets on 40, many of them derived from measured gaps. They were 0.91 and 0.93 eV off (root mean square). Half of the valence offsets were within 0.38 eV, but 19 missed by over 1 eV, and the worst by 3.9 eV. Sorted afterwards, those with a face that is said to be made neutral by a partly filled plane, or with a warning of a field, did no better than predicting no change, and those with a gap of over 6 eV were about 1.2 eV off. The work and the dipole are unchecked. About a fifth of the library was added after this comparison: most of its magnets, ordered alloys and semimetals, every crystal of over 24 atoms, and those with Pr, Nd or a noble gas.", "properties": {"valence offset": {"bar": "missed, with a mean error in a change of 0.92 eV, against a bar of 0.35 and 1.76 for predicting no change", "least_change_taken_as_resolved": "0.95 eV"}, "conduction offset": {"bar": "missed, with a mean error in a change of 0.70 eV, against a bar of 0.35 and 1.42 for predicting no change", "least_change_taken_as_resolved": "0.95 eV"}}}, "known_limit": "Our DFT code often warns that a k-mesh, which is shifted off Γ, lacks the crystal's symmetry. For 107 bulk crystals with that warning, the HSE06 gaps were within 0.1 eV of VASP's. Its effect on the slabs is untested.", "warnings": ["Nothing tests how far the two crystals would react in time, or whether this interface could be grown. Other faces, endings or oxygen contents can give very different values."], "caution": "Some of these results are doubtful; see the notes after them.", "substrate": {"formula": "C", "space_group": "Fd-3m", "lattice_lengths_A": [3.559, 3.559, 3.559], "face": "(100)", "cells_in_the_ending": 1, "outer_planes_before_relaxing": "C, C at 0.9 Å, C at 1.8 Å, C at 2.7 Å", "hse06_gap_eV": 5.3, "r2scan_rvv10_gap_without_spin_orbit_coupling_eV": 4.33, "spin_orbit_coupling_included": false, "bare_ionisation_energy_eV": null, "bare_electron_affinity_eV": null}, "film": {"formula": "CaGa4O7", "space_group": "C2/c", "lattice_lengths_A": [13.099, 9.117, 5.619], "face": "(110)", "cells_in_the_ending": 1, "outer_planes_before_relaxing": "GaO, O at 0.7 Å, CaO at 1.1 Å, GaO at 1.5 Å", "on_the_relaxed_bare_face": "each element's outermost atom lies at a depth of 0.0 Å for O, 0.7 Å for Ga and 1.2 Å for Ca", "note": "The lattice lengths are the unstrained crystal's, and the bare levels the strained film's.", "hse06_gap_eV": 4.48, "r2scan_rvv10_gap_without_spin_orbit_coupling_eV": 3.28, "spin_orbit_coupling_included": true, "bare_ionisation_energy_eV": null, "bare_electron_affinity_eV": null}, "fit": "1 cell of CaGa₄O₇(110) on 7 of C(100), with [001] along [013], in 44.3 Å² and 198 atoms; the film is strained by +4.2% and −3.0% in the plane and −0.4% along its normal", "values": {"valence_offset_eV": null, "conduction_offset_eV": null, "work_of_separation_J_per_m2": null, "shortest_distance_across_A": 1.4, "interface_dipole_eV": null, "alignment": null}, "standard_errors": {}, "definitions": {"valence_offset_eV": "The film's valence edge less the substrate's.", "conduction_offset_eV": "The film's conduction edge less the substrate's.", "work_of_separation_J_per_m2": "The energy to part the interface into two relaxed slabs, with the film still strained.", "shortest_distance_across_A": "The shortest distance between an atom of the substrate and one of the film.", "interface_dipole_eV": "How far joining raises the film's levels against the substrate's, from where a common vacuum level puts them."}, "search": ["C ends, before relaxing and in one cell of its face, in C, C at 0.9 Å, C at 1.8 Å, C at 2.7 Å", "CaGa₄O₇ ends, before relaxing and in one cell of its face, in GaO, O at 0.7 Å, CaO at 1.1 Å, GaO at 1.5 Å", "the far face of C, away from the interface, is capped with hydrogen, which the count of atoms includes"], "other_endings": null, "bonding": "shortest distance across 1.40 Å (O–C, the film's atom first); contacts within 1.17 times their covalent radii and 0.7 Å of both atoms' shortest: O–C 4.5 per nm² at 1.40–1.42 Å, Ga–C 4.5 per nm² at 2.14 Å, Ca–C 4.5 per nm² at 2.60–2.90 Å", "structure": {"cell_A": [[5.033, 2.516, 0.0], [-2.516, 7.549, 0.0], [0.0, 0.0, 50.4]], "symbols": "C C C C C C C C C C C C C C C C H H C C C C C C C C C C C C C C C C H H C C C C C C C C C C C C C C C C H H C C C C C C C C C C C C C C C C H H C C C C C C C C C C C C C C C C H H C C C C C C C C C C C C C C C C H H C C C C C C C C C C C C C C C C H H O Ga O O Ca O Ga Ga O O Ga O O Ga O O Ga Ga O Ca O O Ga O O Ga O O Ca O Ga Ga O O Ga O O Ga O O Ga Ga O Ca O O Ga O O Ga O O Ca O Ga Ga O O Ga O O Ga O O Ga Ga O Ca O O Ga O", "substrate_atoms": 126, "positions_from_the_learned_potential_A": [[0.15, 1.26, 7.81], [5.03, 2.52, 8.65], [-1.26, 7.55, 9.55], [1.26, 1.26, 10.43], [-0.0, 1.26, 11.32], [0.0, 0.0, 12.2], [-1.26, 7.55, 13.09], [1.26, 1.26, 13.98], [0.0, 1.26, 14.87], [0.0, 0.0, 15.76], [-1.26, 7.55, 16.65], [1.25, 1.25, 17.53], [-0.0, 1.25, 18.47], [-0.0, 0.02, 19.39], [-1.15, 7.55, 20.19], [1.76, 1.24, 21.06], [-0.25, 1.26, 6.8], [1.15, 1.26, 7.56], [0.15, 3.78, 7.81], [-0.01, 2.52, 8.65], [1.26, 2.52, 9.55], [1.26, 3.77, 10.43], [-0.0, 3.77, 11.32], [0.0, 2.52, 12.2], [1.26, 2.52, 13.09], [1.26, 3.77, 13.98], [0.0, 3.77, 14.87], [0.0, 2.52, 15.76], [1.26, 2.52, 16.65], [1.25, 3.77, 17.53], [0.0, 3.75, 18.45], [0.02, 2.5, 19.39], [1.36, 2.49, 20.22], [1.78, 3.78, 20.87], [-0.25, 3.78, 6.8], [1.15, 3.77, 7.56], [0.15, 6.29, 7.81], [-0.01, 5.03, 8.65], [1.26, 5.03, 9.55], [1.26, 6.29, 10.43], [-0.0, 6.29, 11.32], [0.0, 5.03, 12.2], [1.26, 5.03, 13.09], [1.26, 6.29, 13.98], [0.0, 6.29, 14.87], [0.0, 5.03, 15.76], [1.26, 5.03, 16.65], [1.26, 6.29, 17.53], [0.0, 6.26, 18.41], [0.02, 4.97, 19.31], [1.24, 5.04, 20.23], [0.75, 6.26, 21.14], [-0.25, 6.29, 6.8], [1.15, 6.29, 7.56], [0.15, 8.81, 7.81], [-0.01, 7.55, 8.65], [1.26, 7.55, 9.55], [1.26, 8.81, 10.43], [-0.0, 8.81, 11.32], [0.0, 7.55, 12.2], [1.26, 7.55, 13.09], [1.26, 8.81, 13.98], [2.52, 1.26, 14.87], [0.0, 7.55, 15.76], [1.26, 7.55, 16.65], [1.27, 8.81, 17.54], [0.01, 8.79, 18.37], [0.01, 7.53, 19.24], [1.17, 7.55, 20.25], [0.92, 8.81, 21.04], [2.27, 1.26, 6.8], [1.15, 8.8, 7.56], [2.66, 3.78, 7.81], [2.51, 2.52, 8.65], [3.77, 2.52, 9.55], [3.78, 3.77, 10.43], [2.52, 3.77, 11.32], [2.52, 2.52, 12.2], [3.77, 2.52, 13.09], [3.77, 3.77, 13.98], [2.52, 3.77, 14.87], [2.52, 2.52, 15.76], [3.77, 2.52, 16.65], [3.77, 3.79, 17.55], [2.5, 3.79, 18.4], [2.52, 2.49, 19.2], [3.68, 2.52, 20.2], [3.18, 3.8, 20.89], [2.27, 3.78, 6.8], [3.67, 3.77, 7.56], [2.66, 6.29, 7.81], [2.51, 5.03, 8.65], [3.77, 5.03, 9.55], [-1.26, 3.77, 10.43], [2.52, 6.29, 11.32], [2.52, 5.03, 12.2], [3.77, 5.03, 13.09], [3.77, 6.29, 13.98], [2.52, 6.29, 14.87], [2.52, 5.03, 15.76], [3.77, 5.03, 16.65], [-1.26, 3.78, 17.55], [2.51, 6.33, 18.43], [2.49, 5.13, 19.28], [3.69, 5.1, 20.27], [-1.11, 3.78, 21.1], [2.27, 6.29, 6.8], [3.67, 6.29, 7.56], [2.66, 8.81, 7.81], [2.51, 7.55, 8.65], [-1.26, 5.03, 9.55], [-1.26, 6.29, 10.43], [2.52, 8.81, 11.32], [2.52, 7.55, 12.2], [-1.26, 5.03, 13.09], [-1.26, 6.29, 13.98], [2.52, 8.81, 14.87], [2.52, 7.55, 15.76], [-1.26, 5.03, 16.65], [-1.27, 6.28, 17.55], [2.52, 8.82, 18.48], [2.5, 7.56, 19.39], [-1.24, 5.01, 20.28], [-0.93, 6.31, 21.03], [2.27, 8.81, 6.8], [-1.36, 6.29, 7.56], [1.42, 4.71, 43.6], [2.58, 5.82, 42.93], [-1.14, 7.93, 42.85], [-0.78, 2.81, 42.63], [4.31, 3.01, 42.4], [1.88, 7.27, 42.08], [0.6, 3.93, 42.16], [-0.04, 7.21, 41.69], [2.08, 3.28, 41.28], [-0.32, 5.36, 41.26], [2.95, 7.84, 40.62], [2.31, 9.53, 40.44], [0.01, 7.96, 39.99], [2.01, 2.16, 39.85], [0.19, 2.09, 39.29], [2.85, 6.73, 39.21], [4.84, 2.84, 38.83], [-0.75, 3.46, 38.38], [3.02, 2.75, 38.37], [0.71, 6.82, 38.12], [0.65, 4.55, 37.89], [-1.58, 7.21, 37.58], [2.22, 3.91, 37.12], [3.53, 5.17, 36.9], [1.61, 7.72, 36.22], [-2.11, 6.46, 36.0], [1.68, 3.16, 35.54], [-0.55, 5.83, 35.24], [-0.61, 3.56, 35.01], [4.63, 2.59, 34.75], [0.85, 6.92, 34.74], [2.8, 2.53, 34.27], [2.3, 6.15, 33.92], [-0.08, 8.29, 33.83], [0.63, 0.65, 33.3], [0.08, 2.39, 33.13], [2.77, 3.34, 32.63], [2.22, 5.08, 32.46], [0.41, 4.99, 31.93], [-1.96, 7.13, 31.84], [0.05, 3.21, 31.49], [-0.52, 6.37, 31.01], [3.25, 5.65, 31.0], [3.46, 2.18, 30.75], [0.88, 7.46, 30.52], [1.17, 2.57, 30.21], [2.45, 6.82, 29.75], [-1.27, 5.56, 29.53], [4.36, 3.08, 28.86], [0.63, 1.82, 28.64], [1.92, 6.07, 28.18], [2.2, 1.18, 27.87], [-0.37, 6.46, 27.64], [-0.15, 3.02, 27.4], [3.59, 2.27, 27.41], [3.06, 5.43, 26.93], [2.5, 8.97, 26.65], [2.68, 3.65, 26.52], [0.89, 3.64, 25.97], [0.34, 5.35, 25.65], [2.99, 6.19, 25.26], [2.35, 7.91, 25.2], [0.54, 7.91, 24.63], [0.82, 2.65, 24.47], [0.18, 6.18, 24.01], [2.27, 1.84, 23.75], [-1.64, 5.96, 23.8], [3.85, 5.1, 23.36], [3.79, 2.81, 23.46], [1.24, 6.17, 22.45], [2.49, 9.3, 22.4], [1.16, 1.16, 22.33]], "relaxed_positions_A": [[0.15, 1.26, 7.81], [5.03, 2.52, 8.65], [-1.26, 7.55, 9.55], [1.26, 1.26, 10.43], [-0.0, 1.26, 11.32], [0.0, 0.0, 12.2], [-1.26, 7.55, 13.09], [1.26, 1.26, 13.98], [0.0, 1.26, 14.87], [0.0, 0.0, 15.76], [-1.26, 7.55, 16.65], [1.25, 1.25, 17.54], [0.0, 1.25, 18.48], [0.01, 0.01, 19.41], [-1.15, 7.55, 20.2], [1.76, 1.24, 21.07], [-0.25, 1.26, 6.8], [1.15, 1.26, 7.56], [0.15, 3.78, 7.81], [-0.01, 2.52, 8.65], [1.26, 2.52, 9.55], [1.26, 3.77, 10.43], [-0.0, 3.77, 11.32], [0.0, 2.52, 12.2], [1.26, 2.52, 13.09], [1.26, 3.77, 13.98], [0.0, 3.77, 14.87], [0.0, 2.52, 15.76], [1.26, 2.52, 16.65], [1.26, 3.77, 17.53], [0.01, 3.75, 18.45], [0.03, 2.49, 19.39], [1.36, 2.49, 20.23], [1.79, 3.78, 20.89], [-0.25, 3.78, 6.8], [1.15, 3.77, 7.56], [0.15, 6.29, 7.81], [-0.01, 5.03, 8.65], [1.26, 5.03, 9.55], [1.26, 6.29, 10.43], [-0.0, 6.29, 11.32], [0.0, 5.03, 12.2], [1.26, 5.03, 13.09], [1.26, 6.29, 13.98], [0.0, 6.29, 14.87], [0.0, 5.03, 15.76], [1.26, 5.03, 16.65], [1.26, 6.29, 17.53], [0.01, 6.27, 18.42], [0.01, 4.97, 19.32], [1.24, 5.05, 20.24], [0.76, 6.27, 21.14], [-0.25, 6.29, 6.8], [1.15, 6.29, 7.56], [0.15, 8.81, 7.81], [-0.01, 7.55, 8.65], [1.26, 7.55, 9.55], [1.26, 8.81, 10.43], [-0.0, 8.81, 11.32], [0.0, 7.55, 12.2], [1.26, 7.55, 13.09], [1.26, 8.81, 13.98], [2.52, 1.26, 14.87], [0.0, 7.55, 15.76], [1.26, 7.55, 16.65], [1.27, 8.81, 17.53], [0.01, 8.8, 18.37], [0.01, 7.54, 19.24], [1.17, 7.55, 20.24], [0.91, 8.8, 21.06], [2.27, 1.26, 6.8], [1.15, 8.8, 7.56], [2.66, 3.78, 7.81], [2.51, 2.52, 8.65], [3.77, 2.52, 9.55], [3.78, 3.77, 10.43], [2.52, 3.77, 11.32], [2.52, 2.52, 12.2], [3.77, 2.52, 13.09], [3.77, 3.77, 13.98], [2.52, 3.77, 14.87], [2.52, 2.52, 15.76], [3.77, 2.52, 16.65], [3.78, 3.79, 17.55], [2.51, 3.79, 18.4], [2.52, 2.49, 19.21], [3.69, 2.51, 20.22], [3.19, 3.79, 20.89], [2.27, 3.78, 6.8], [3.67, 3.77, 7.56], [2.66, 6.29, 7.81], [2.51, 5.03, 8.65], [3.77, 5.03, 9.55], [-1.26, 3.77, 10.43], [2.52, 6.29, 11.32], [2.52, 5.03, 12.2], [3.77, 5.03, 13.09], [3.77, 6.29, 13.98], [2.52, 6.29, 14.87], [2.52, 5.03, 15.76], [3.77, 5.03, 16.65], [-1.25, 3.78, 17.55], [2.52, 6.33, 18.42], [2.49, 5.12, 19.28], [3.71, 5.09, 20.27], [-1.17, 3.78, 21.09], [2.27, 6.29, 6.8], [3.67, 6.29, 7.56], [2.66, 8.81, 7.81], [2.51, 7.55, 8.65], [-1.26, 5.03, 9.55], [-1.26, 6.29, 10.43], [2.52, 8.81, 11.32], [2.52, 7.55, 12.2], [-1.26, 5.03, 13.09], [-1.26, 6.29, 13.98], [2.52, 8.81, 14.87], [2.52, 7.55, 15.76], [-1.26, 5.03, 16.65], [-1.26, 6.28, 17.56], [2.51, 8.81, 18.48], [2.49, 7.55, 19.39], [-1.24, 5.02, 20.28], [-0.92, 6.31, 21.05], [2.27, 8.81, 6.8], [-1.36, 6.29, 7.56], [1.44, 4.73, 43.6], [2.61, 5.84, 42.93], [-1.11, 7.95, 42.85], [-0.75, 2.83, 42.63], [4.33, 3.03, 42.4], [1.91, 7.29, 42.08], [0.62, 3.95, 42.16], [-0.02, 7.23, 41.69], [2.1, 3.3, 41.28], [-0.29, 5.38, 41.26], [2.97, 7.86, 40.62], [2.34, 9.56, 40.44], [0.04, 7.98, 39.99], [2.03, 2.18, 39.85], [0.22, 2.11, 39.29], [2.87, 6.75, 39.21], [4.87, 2.86, 38.83], [-0.72, 3.48, 38.38], [3.05, 2.77, 38.37], [0.73, 6.84, 38.12], [0.67, 4.57, 37.89], [-1.56, 7.23, 37.58], [2.24, 3.94, 37.12], [3.55, 5.2, 36.9], [1.63, 7.74, 36.22], [-2.09, 6.48, 36.0], [1.71, 3.19, 35.54], [-0.52, 5.85, 35.24], [-0.58, 3.58, 35.01], [4.66, 2.62, 34.75], [0.88, 6.94, 34.74], [2.83, 2.55, 34.27], [2.32, 6.17, 33.92], [-0.05, 8.31, 33.83], [0.66, 0.67, 33.3], [0.1, 2.41, 33.13], [2.8, 3.36, 32.63], [2.25, 5.1, 32.46], [0.44, 5.01, 31.93], [-1.94, 7.16, 31.84], [0.07, 3.23, 31.49], [-0.49, 6.39, 31.01], [3.28, 5.68, 31.0], [3.48, 2.2, 30.75], [0.91, 7.48, 30.52], [1.19, 2.59, 30.21], [2.47, 6.84, 29.75], [-1.25, 5.59, 29.53], [4.38, 3.1, 28.86], [0.66, 1.84, 28.64], [1.94, 6.09, 28.18], [2.23, 1.21, 27.87], [-0.35, 6.48, 27.64], [-0.12, 3.07, 27.41], [3.62, 2.29, 27.4], [3.1, 5.46, 26.94], [2.53, 8.97, 26.67], [2.71, 3.68, 26.53], [0.92, 3.67, 25.98], [0.39, 5.38, 25.66], [3.03, 6.2, 25.27], [2.38, 7.92, 25.21], [0.57, 7.94, 24.63], [0.85, 2.65, 24.5], [0.21, 6.21, 24.01], [2.29, 1.85, 23.73], [-1.61, 6.01, 23.83], [3.88, 5.09, 23.39], [3.79, 2.83, 23.43], [1.28, 6.19, 22.45], [2.5, 9.27, 22.39], [1.16, 1.2, 22.33]], "largest_force_eV_per_A": 0.234}, "notes_on_the_results": {"warnings": ["Alone, the slab of C has states deep in its gap, as a face that isn't fully reconstructed does. Its bare levels, the dipole and the work may therefore be far from a real surface's, and so may the line-up where the crystals hardly bond.", "The comparison with measurements was made on an earlier build than this pair's runs, and wasn't repeated on theirs."], "why_null": "Values of bare_ionisation_energy_eV, bare_electron_affinity_eV, work_of_separation_J_per_m2, interface_dipole_eV, other_endings, valence_offset_eV, conduction_offset_eV and alignment that aren't known to be sound are left out."}, "run_times": ["structure search with the learned potential PET-MAD and D3 (198 atoms): 819 s on 16 vCPUs (AMD EPYC).", "r²SCAN+rVV10 potentials and edges of a bulk crystal in our DFT code, 2 runs (2 to 24 atoms): 7 to 10 s each on 16 vCPUs (AMD EPYC).", "HSE06 band edges of a bulk crystal in our DFT code (2 atoms): 4 s on 16 vCPUs (AMD EPYC).", "HSE06 band edges of a bulk crystal in our DFT code (24 atoms): 11 s on 60 vCPUs (AMD EPYC).", "r²SCAN+rVV10 relaxation of a slab in our DFT code, 3 runs (72 to 198 atoms): 43 to 480 s each on 16 vCPUs (AMD EPYC).", "r²SCAN+rVV10 single point of a slab in our DFT code, 3 runs (72 to 198 atoms): 31 to 291 s each on 16 vCPUs (AMD EPYC, Intel Xeon).", "structure search with the learned potential PET-MAD and D3 (198 atoms): 943 s on 16 vCPUs (AMD EPYC).", "r²SCAN+rVV10 single point of a slab in our DFT code, 2 runs (198 atoms): 148 to 255 s each on 16 vCPUs (Intel Xeon).", "r²SCAN+rVV10 single point of a slab in our DFT code, 4 runs (72 to 126 atoms): 41 to 76 s each on 8 vCPUs (AMD EPYC, Intel Xeon).", "potentials and band edges of a bulk crystal in our DFT code, in r²SCAN+rVV10, 2 runs (2 to 24 atoms): 4 to 16 s each on 16 vCPUs (Intel Xeon).", "r²SCAN+rVV10 relaxation of a slab in our DFT code, 2 runs (72 to 198 atoms): 58 to 479 s each on 16 vCPUs (AMD EPYC).", "r²SCAN+rVV10 relaxation of a slab in our DFT code (126 atoms): 214 s on 8 vCPUs (AMD EPYC).", "HSE06 band edges of C, at listed points and over the zone, in our DFT code (2 atoms): 6 s on 16 vCPUs (AMD EPYC).", "HSE06 band edges of CaGa₄O₇, at listed points and over the zone, in our DFT code (24 atoms): 21 s on 16 vCPUs (AMD EPYC)."]}